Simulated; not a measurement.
{"formula": "AgPd2(PO4)2", "space_group": "Fddd", "property": "Bader charges", "method": {"name": "r²SCAN, with Bader's analysis of the density", "program": "our DFT code", "known_error": "In our tests on over 100 crystals, our DFT code's and VASP's mean charges of an element differed by 0.01 e in the median, and by about 0.3 e at most, in perchlorates, where our DFT code's match a calculation with all the electrons."}, "notes": ["A Bader charge is not an oxidation state: in a salt it's usually smaller, and in an alloy it also counts how the atoms share the space.", "Our own script averages the atoms' charges, and gives any maximum of the density on a bond between two like atoms of a non-metal or metalloid to those atoms.", "Electrons between the atoms, as in an electride, count as an atom's unless the density has a maximum there.", "The remaining notes are on the crystal's structure and ground state.", "Without a U, r²SCAN can turn an insulating oxide or halide with moments into a metal.", "r²SCAN can give a metal moments that are too large, or that the real one lacks, and can choose the wrong order."], "values": {"mean_charges_e": {"Ag": 1.02, "Pd": 1.11, "P": 3.86, "O": -1.37}, "mean_basin_volumes_Å3": {"Ag": 15.3, "Pd": 16.5, "P": 2.8, "O": 12.5}}, "structure": {"origin_choice": 2, "cell": {"a": 6.929, "b": 11.041, "c": 16.104}, "sites": [["Ag", "8a", 0.125, 0.125, 0.125], ["Pd", "16d", 0.5, 0.5, 0.5], ["P", "16g", 0.125, 0.125, 0.3321], ["O", "32h", 0.0558, 0.3714, 0.2229], ["O", "32h", 0.1238, 0.0089, 0.3869]], "relaxed_in": "r²SCAN", "starting_structure": "a guess, made by putting other elements into another crystal's structure, and relaxing or resizing it with learned potentials"}, "ground_state": {"method": "r²SCAN", "program": "our DFT code", "energy_above_hull_meV_per_atom": 0, "magnetic_order": "ferromagnetic"}, "notes_on_the_results": {"notes": ["The remaining notes are on the crystal's structure and ground state.", "The ground state's Fermi level lies about 0.3 eV below a gap of about 0.8 eV, with 2 holes between them for every 26 atoms."]}, "run_times": {"this_property": ["Our DFT code, r²SCAN single point with Bader charges (26 atoms, 300 k-points, spin-polarised): 79 s on 16 vCPUs (AMD EPYC)."]}}